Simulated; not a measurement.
{"material": "Fm-3m Al(110) on P4₂/mnm MgTa₂O₆(101)", "family": "metals on semiconductors and insulators", "design": {"substrate": "MgTa2O6", "film": "Al", "fit": 1}, "method": "One abrupt interface between two stoichiometric slabs in vacuum, at 0 K, with the film strained to the substrate. Indices are on the axes of each space group's standard setting. Each crystal was relaxed beforehand in r²SCAN+rVV10 in VASP. The learned potential PET-MAD ranked its faces and endings, and with D3 chose the arrangement, and but for magnetic metals and some other magnets set the film's thinning and inner displacements and each slab's far face, which DFT holds as they are. r²SCAN+rVV10 in our DFT code (PAW, 480 eV, dipole correction) relaxed up to 6 Å on each side of the interface, and the same atoms of each slab alone, for up to three pairs of endings. The values are those of the pair with the highest work of separation less the cost of its two cuts, which is the potential's less what the bare slabs gain in DFT. Band edges are those of the unstrained bulk crystals in HSE06, plus any spin–orbit shift from r²SCAN in VASP, lined up by the atoms' potentials in each slab's middle, and followed to the interface along any field there.", "check_against_measurements": {"summary": "The barriers were compared with published measurements on 249 pairs, whatever face was measured and with a pair's two barriers related by its measured gap, and were 0.45 eV off for electrons and 0.53 for holes (root mean square), with the largest misses on wide gaps. Their differences between two substrates under one metal beat predicting none, though for electrons only narrowly without the gaps of over 5 eV, but those between two metals on one substrate didn't: they were 0.44 eV off against 0.38, though 70% of those measured at 0.2 eV or more had the right sign. The works were compared with those of 62 pairs, mostly from liquid drops on ceramics or glass and then raised by 28% (the median by which the solid metals' calculated surface energies exceed their liquids' measured surface tensions), and were 0.76 J/m² too high on average, most of all on nitrides, SiC and diamond, and their differences were worse than predicting none (1.04 against 0.54 J/m²). The dipole is unchecked. Where two metals' barriers were calculated to differ by 0.65 eV or more, the measured difference was typically a third of that, so a ranking of metals is the calculation's, and may not hold in real contacts. The 25 electron barriers that were calculated at 0.6 eV or less, with 1.5 eV or more for holes, were 0.5 eV too low on average. About a fifth of the library was added after this comparison: most of its magnets, ordered alloys and semimetals, every crystal of over 24 atoms, and those with Pr, Nd or a noble gas. Eleven electron barriers with those metals, seven of them Cr's, were then 0.77 eV off, or 0.43 without Cr on BN, which was 2.2 eV too low. Three more were stopped unfinished.", "properties": {"electron barrier": {"bar": "missed, with an error in a change of substrate of 0.63 eV, against a bar of 0.40 and 1.31 for predicting no change", "least_change_taken_as_resolved": "0.65 eV"}, "hole barrier": {"bar": "missed, with an error in a change of substrate of 0.80 eV, against a bar of 0.40 and 1.71 for predicting no change", "least_change_taken_as_resolved": "0.8 eV"}}, "failed": {"a barrier's change between two metals on one substrate": "an error of 0.44 eV, against a bar of 0.40 and 0.38 for predicting no change", "work of separation": "an error in a change of 1.04 J/m², against a bar of 0.45 and 0.54 for predicting no change"}}, "known_limit": "Against measurements of liquid metals on crystals with a gap, this method's works of separation did worse than predicting no change. They are those of ideal, clean faces, and can be many times the measured ones, above all on diamond, SiC and nitrides.", "warnings": ["Nothing tests how far the two crystals would react in time, or whether this interface could be grown. Other faces, endings or oxygen contents can give very different values."], "caution": "Some of these results are doubtful; see the notes after them.", "substrate": {"formula": "MgTa2O6", "space_group": "P4_2/mnm", "lattice_lengths_A": [4.706, 4.706, 9.176], "face": "(101)", "cells_in_the_ending": 1, "outer_planes_before_relaxing": "MgO₂, Ta₂O₄ at 1.5 Å, Ta₂O₄ at 2.9 Å (the cut goes through a plane of Mg₂O₄, and leaves it partly filled, with MgO₂)", "on_the_relaxed_bare_face": "each element's outermost atom lies at a depth of 0.0 Å for O, 0.4 Å for Mg and 1.5 Å for Ta", "hse06_gap_eV": 4.44, "r2scan_rvv10_gap_without_spin_orbit_coupling_eV": 3.41, "spin_orbit_coupling_included": true, "bare_ionisation_energy_eV": 7.89, "bare_electron_affinity_eV": 3.44}, "film": {"formula": "Al", "space_group": "Fm-3m", "lattice_lengths_A": [3.978, 3.978, 3.978], "face": "(110)", "cells_in_the_ending": 1, "outer_planes_before_relaxing": "Al, Al at 1.4 Å, Al at 2.8 Å", "note": "The lattice lengths are the unstrained crystal's, and the bare levels the strained film's.", "bare_work_function_eV": 4.06}, "fit": "9 cells of Al(110) on 2 of MgTa₂O₆(101), with [1-1-2] along [010], in 97.1 Å² and 261 atoms; the film is strained by −0.2% and −3.4% in the plane and +2.2% along its normal", "values": {"electron_barrier_eV": 0.35, "hole_barrier_eV": 4.09, "work_of_separation_J_per_m2": 0.92, "shortest_distance_across_A": 1.78, "interface_dipole_eV": 0.26}, "standard_errors": {"electron_barrier_eV": 0.2, "hole_barrier_eV": 0.2, "interface_dipole_eV": 0.2}, "definitions": {"electron_barrier_eV": "The substrate's conduction edge less the Fermi level.", "hole_barrier_eV": "The Fermi level less the substrate's valence edge.", "work_of_separation_J_per_m2": "The energy to part the interface into two relaxed slabs, with the film still strained.", "shortest_distance_across_A": "The shortest distance between an atom of the substrate and one of the film.", "interface_dipole_eV": "How far joining raises the film's levels against the substrate's, from where a common vacuum level puts them.", "standard_errors": "Rough allowances for tied endings, a field in a slab, charge in r²SCAN's bands or a semimetal's gap on the k-mesh. They aren't statistical, and leave out the method's own error."}, "search": ["the learned potential PET-MAD, with D3's dispersion, relaxed 32 placings, and has a work of separation of 1.09 J/m² for this one", "MgTa₂O₆ ends, before relaxing and in one cell of its face, in MgO₂, Ta₂O₄ at 1.5 Å, Ta₂O₄ at 2.9 Å (the cut goes through a plane of Mg₂O₄, and leaves it partly filled, with MgO₂)"], "other_endings": [], "bonding": "shortest distance across 1.78 Å (Al–O, the film's atom first); contacts within 1.17 times their covalent radii and 0.7 Å of both atoms' shortest: Al–O 4.1 per nm² at 1.78–1.85 Å, Al–Mg 2.1 per nm² at 2.84–3.03 Å, Al–Ta 1.0 per nm² at 2.93 Å", "structure": {"cell_A": [[4.706, 0.0, 0.0], [0.0, 20.624, 0.0], [0.0, 0.0, 48.0]], "symbols": "O Mg O O O Ta Ta O O O O Ta Ta O O O O Mg Mg O O O O Ta Ta O O O O Ta Ta O O O O Mg Mg O O O O Ta Ta O O O O Ta Ta O O O O Mg Mg O O O O Ta Ta O O O O Ta Ta O O O O Mg Mg O O O O Ta Ta O O O O Ta Ta O O O Mg O O Mg O O O Ta Ta O O O O Ta Ta O O O O Mg Mg O O O O Ta Ta O O O O Ta Ta O O O O Mg Mg O O O O Ta Ta O O O O Ta Ta O O O O Mg Mg O O O O Ta Ta O O O O Ta Ta O O O O Mg Mg O O O O Ta Ta O O O O Ta Ta O O O Mg O Al Al Al Al Al Al Al Al Al Al Al Al Al Al Al Al Al Al Al Al Al Al Al Al Al Al Al Al Al Al Al Al Al Al Al Al Al Al Al Al Al Al Al Al Al Al Al Al Al Al Al Al Al Al Al Al Al Al Al Al Al Al Al Al Al Al Al Al Al Al Al Al Al Al Al Al Al Al Al Al Al", "substrate_atoms": 180, "positions_from_the_learned_potential_A": [[4.17, 10.28, 6.81], [0.15, 1.8, 7.22], [1.29, 3.39, 7.0], [3.35, 2.4, 8.38], [3.88, 7.61, 8.16], [4.54, 9.39, 8.36], [2.14, 4.16, 8.44], [1.37, 5.85, 8.44], [1.13, 0.64, 8.56], [3.34, 10.02, 9.65], [3.77, 4.89, 9.36], [0.02, 6.63, 9.63], [2.4, 1.44, 9.77], [1.37, 3.18, 9.86], [1.0, 8.35, 9.72], [3.75, 2.05, 11.06], [3.34, 7.14, 11.0], [4.66, 3.93, 11.14], [2.32, 8.99, 11.14], [0.97, 5.75, 11.19], [1.41, 0.57, 11.27], [3.24, 4.54, 12.42], [3.81, 9.69, 12.43], [0.0, 1.16, 12.51], [2.35, 6.31, 12.51], [1.4, 8.03, 12.7], [0.95, 2.88, 12.7], [3.3, 1.85, 13.73], [3.76, 7.01, 13.73], [0.0, 8.73, 13.92], [2.35, 3.57, 13.92], [1.46, 5.35, 14.01], [0.9, 0.2, 14.01], [3.76, 4.16, 15.2], [3.3, 9.31, 15.2], [0.0, 6.02, 15.31], [2.35, 0.86, 15.31], [0.95, 7.88, 15.42], [1.4, 2.72, 15.42], [3.25, 6.68, 16.61], [3.81, 1.53, 16.61], [0.0, 3.3, 16.7], [2.35, 8.46, 16.7], [1.4, 10.18, 16.89], [0.95, 5.02, 16.89], [3.3, 4.0, 17.92], [3.76, 9.16, 17.92], [0.0, 0.57, 18.11], [2.35, 5.72, 18.11], [1.46, 7.5, 18.2], [0.9, 2.34, 18.2], [3.76, 6.3, 19.38], [3.3, 1.15, 19.38], [0.0, 8.16, 19.5], [2.35, 3.01, 19.5], [0.95, 10.03, 19.61], [1.4, 4.87, 19.61], [3.25, 8.83, 20.79], [3.81, 3.67, 20.79], [0.0, 5.45, 20.89], [2.35, 0.3, 20.89], [1.4, 2.01, 21.08], [0.95, 7.17, 21.08], [3.3, 6.15, 22.11], [3.76, 0.99, 22.11], [4.7, 2.72, 22.29], [2.36, 7.86, 22.25], [1.46, 9.63, 22.4], [0.87, 4.49, 22.44], [3.72, 8.42, 23.59], [3.3, 3.26, 23.64], [4.69, 0.02, 23.62], [2.33, 5.12, 23.7], [0.97, 1.87, 23.83], [1.38, 6.98, 23.81], [3.4, 0.66, 25.07], [3.74, 5.76, 25.07], [4.65, 7.41, 25.02], [2.3, 2.48, 25.15], [1.35, 4.14, 25.47], [0.89, 9.31, 25.16], [3.38, 8.4, 26.29], [3.68, 3.23, 26.38], [4.62, 4.77, 26.72], [2.22, 9.97, 26.21], [1.58, 1.37, 26.64], [0.83, 6.68, 26.61], [3.26, 5.64, 27.84], [2.31, 7.41, 27.69], [1.7, 9.42, 27.99], [4.17, 20.59, 6.81], [0.15, 12.11, 7.22], [1.29, 13.7, 7.0], [3.35, 12.71, 8.38], [3.88, 17.92, 8.16], [4.54, 19.7, 8.36], [2.14, 14.47, 8.44], [1.37, 16.17, 8.44], [1.13, 10.95, 8.56], [3.34, 20.33, 9.65], [3.77, 15.2, 9.36], [0.02, 16.94, 9.63], [2.4, 11.76, 9.77], [1.37, 13.49, 9.86], [1.0, 18.67, 9.72], [3.75, 12.36, 11.06], [3.34, 17.45, 11.0], [4.66, 14.25, 11.14], [2.32, 19.3, 11.14], [0.97, 16.06, 11.19], [1.41, 10.89, 11.27], [3.24, 14.85, 12.42], [3.81, 20.0, 12.43], [0.0, 11.47, 12.51], [2.35, 16.62, 12.51], [1.4, 18.34, 12.7], [0.95, 13.19, 12.7], [3.3, 12.17, 13.73], [3.76, 17.32, 13.73], [0.0, 19.04, 13.92], [2.35, 13.89, 13.92], [1.46, 15.66, 14.01], [0.9, 10.51, 14.01], [3.76, 14.47, 15.2], [3.3, 19.62, 15.2], [0.0, 16.33, 15.31], [2.35, 11.17, 15.31], [0.95, 18.19, 15.42], [1.4, 13.03, 15.42], [3.25, 16.99, 16.61], [3.81, 11.84, 16.61], [0.0, 13.62, 16.7], [2.35, 18.77, 16.7], [1.4, 20.49, 16.89], [0.95, 15.34, 16.89], [3.3, 14.31, 17.92], [3.76, 19.47, 17.92], [0.0, 10.88, 18.11], [2.35, 16.03, 18.11], [1.46, 17.81, 18.2], [0.9, 12.66, 18.2], [3.76, 16.62, 19.38], [3.3, 11.46, 19.38], [0.0, 18.48, 19.5], [2.35, 13.32, 19.5], [0.95, 20.34, 19.61], [1.4, 15.18, 19.61], [3.25, 19.14, 20.79], [3.81, 13.98, 20.79], [0.0, 15.76, 20.89], [2.35, 10.61, 20.89], [1.4, 12.33, 21.08], [0.95, 17.48, 21.08], [3.3, 16.46, 22.11], [3.76, 11.31, 22.11], [4.7, 13.02, 22.26], [2.36, 18.18, 22.22], [1.48, 19.94, 22.42], [0.88, 14.8, 22.41], [3.78, 18.75, 23.56], [3.32, 13.62, 23.57], [4.67, 10.26, 23.59], [2.34, 15.43, 23.59], [0.97, 12.19, 23.82], [1.44, 17.29, 23.77], [3.33, 10.96, 24.94], [3.75, 16.12, 24.93], [0.07, 17.89, 24.99], [2.38, 12.71, 25.06], [1.49, 14.48, 25.38], [0.98, 19.63, 25.19], [3.45, 18.6, 26.25], [3.82, 13.44, 26.25], [4.6, 15.12, 26.26], [2.32, 20.29, 26.31], [1.62, 11.77, 26.59], [0.98, 16.9, 26.47], [3.7, 15.67, 27.88], [2.52, 17.42, 27.65], [2.08, 19.56, 28.06], [4.18, 8.05, 41.19], [1.82, 8.05, 39.81], [2.61, 5.76, 38.34], [1.82, 8.06, 36.93], [4.18, 8.06, 35.48], [1.85, 8.06, 34.05], [4.23, 8.04, 32.67], [1.91, 7.98, 31.2], [4.26, 7.96, 30.0], [1.04, 10.34, 41.19], [3.39, 10.34, 39.81], [4.18, 8.05, 38.34], [3.39, 10.35, 36.93], [1.04, 10.35, 35.48], [3.41, 10.35, 34.01], [1.08, 10.35, 32.59], [3.5, 10.33, 31.08], [1.21, 10.14, 29.58], [4.18, 14.93, 41.19], [1.82, 14.92, 39.81], [2.61, 12.64, 38.34], [1.82, 14.93, 36.93], [4.18, 14.93, 35.48], [1.8, 14.92, 34.02], [4.12, 14.92, 32.6], [1.7, 14.91, 31.09], [3.96, 15.07, 29.6], [2.61, 12.63, 41.19], [0.26, 12.63, 39.81], [1.04, 10.35, 38.34], [0.25, 12.64, 36.93], [2.61, 12.64, 35.48], [0.25, 12.63, 34.0], [2.59, 12.63, 32.57], [0.22, 12.64, 31.02], [2.57, 12.61, 29.79], [1.04, 17.22, 41.19], [3.39, 17.22, 39.81], [4.18, 14.93, 38.34], [3.39, 17.22, 36.93], [1.04, 17.22, 35.48], [3.37, 17.22, 34.05], [0.99, 17.22, 32.68], [3.29, 17.27, 31.2], [0.93, 17.25, 30.02], [4.18, 1.18, 41.19], [1.82, 1.18, 39.81], [2.61, 19.51, 38.34], [1.82, 1.18, 36.93], [4.18, 1.18, 35.48], [1.81, 1.19, 34.05], [4.15, 1.21, 32.63], [1.76, 1.29, 31.14], [4.15, 1.24, 29.85], [2.61, 19.51, 41.19], [0.26, 19.51, 39.81], [1.04, 17.22, 38.34], [0.25, 19.51, 36.93], [2.61, 19.51, 35.48], [0.22, 19.52, 34.05], [2.55, 19.55, 32.66], [0.15, 19.58, 31.19], [2.47, 19.67, 29.8], [1.04, 3.47, 41.19], [3.39, 3.47, 39.81], [4.18, 1.18, 38.34], [3.39, 3.47, 36.93], [1.04, 3.47, 35.48], [3.4, 3.47, 34.06], [1.04, 3.48, 32.63], [3.36, 3.46, 31.16], [0.82, 3.62, 29.36], [2.61, 5.76, 41.19], [0.26, 5.76, 39.81], [1.04, 3.47, 38.34], [0.25, 5.76, 36.93], [2.61, 5.76, 35.48], [0.3, 5.77, 34.05], [2.71, 5.74, 32.63], [0.48, 5.68, 31.14], [2.97, 5.51, 29.62]], "relaxed_positions_A": [[4.17, 10.28, 6.81], [0.15, 1.8, 7.22], [1.29, 3.39, 7.0], [3.35, 2.4, 8.38], [3.88, 7.61, 8.16], [4.54, 9.39, 8.36], [2.14, 4.16, 8.44], [1.37, 5.85, 8.44], [1.13, 0.64, 8.56], [3.34, 10.02, 9.65], [3.77, 4.89, 9.36], [0.02, 6.63, 9.63], [2.4, 1.44, 9.77], [1.37, 3.18, 9.86], [1.0, 8.35, 9.72], [3.75, 2.05, 11.06], [3.34, 7.14, 11.0], [4.66, 3.93, 11.14], [2.32, 8.99, 11.14], [0.97, 5.75, 11.19], [1.41, 0.57, 11.27], [3.24, 4.54, 12.42], [3.81, 9.69, 12.43], [0.0, 1.16, 12.51], [2.35, 6.31, 12.51], [1.4, 8.03, 12.7], [0.95, 2.88, 12.7], [3.3, 1.85, 13.73], [3.76, 7.01, 13.73], [0.0, 8.73, 13.92], [2.35, 3.57, 13.92], [1.46, 5.35, 14.01], [0.9, 0.2, 14.01], [3.76, 4.16, 15.2], [3.3, 9.31, 15.2], [0.0, 6.02, 15.31], [2.35, 0.86, 15.31], [0.95, 7.88, 15.42], [1.4, 2.72, 15.42], [3.25, 6.68, 16.61], [3.81, 1.53, 16.61], [0.0, 3.3, 16.7], [2.35, 8.46, 16.7], [1.4, 10.18, 16.89], [0.95, 5.02, 16.89], [3.3, 4.0, 17.92], [3.76, 9.16, 17.92], [0.0, 0.57, 18.11], [2.35, 5.72, 18.11], [1.46, 7.5, 18.2], [0.9, 2.34, 18.2], [3.76, 6.3, 19.38], [3.3, 1.15, 19.38], [0.0, 8.16, 19.5], [2.35, 3.01, 19.5], [0.95, 10.03, 19.61], [1.4, 4.87, 19.61], [3.25, 8.83, 20.79], [3.81, 3.67, 20.79], [0.0, 5.45, 20.89], [2.35, 0.3, 20.89], [1.4, 2.01, 21.08], [0.95, 7.17, 21.08], [3.3, 6.15, 22.11], [3.76, 0.99, 22.11], [4.7, 2.72, 22.33], [2.36, 7.86, 22.29], [1.45, 9.65, 22.38], [0.88, 4.5, 22.41], [3.72, 8.44, 23.58], [3.3, 3.28, 23.63], [4.7, 0.04, 23.66], [2.32, 5.13, 23.72], [0.98, 1.89, 23.82], [1.36, 7.0, 23.79], [3.4, 0.7, 25.1], [3.71, 5.81, 25.01], [4.62, 7.41, 25.05], [2.33, 2.51, 25.2], [1.35, 4.16, 25.46], [0.91, 9.31, 25.17], [3.37, 8.4, 26.3], [3.69, 3.26, 26.39], [4.69, 4.76, 26.84], [2.21, 9.98, 26.25], [1.52, 1.41, 26.61], [0.85, 6.66, 26.61], [3.28, 5.64, 27.82], [2.3, 7.43, 27.73], [1.69, 9.45, 28.0], [4.17, 20.59, 6.81], [0.15, 12.11, 7.22], [1.29, 13.7, 7.0], [3.35, 12.71, 8.38], [3.88, 17.92, 8.16], [4.54, 19.7, 8.36], [2.14, 14.47, 8.44], [1.37, 16.17, 8.44], [1.13, 10.95, 8.56], [3.34, 20.33, 9.65], [3.77, 15.2, 9.36], [0.02, 16.94, 9.63], [2.4, 11.76, 9.77], [1.37, 13.49, 9.86], [1.0, 18.67, 9.72], [3.75, 12.36, 11.06], [3.34, 17.45, 11.0], [4.66, 14.25, 11.14], [2.32, 19.3, 11.14], [0.97, 16.06, 11.19], [1.41, 10.89, 11.27], [3.24, 14.85, 12.42], [3.81, 20.0, 12.43], [0.0, 11.47, 12.51], [2.35, 16.62, 12.51], [1.4, 18.34, 12.7], [0.95, 13.19, 12.7], [3.3, 12.17, 13.73], [3.76, 17.32, 13.73], [0.0, 19.04, 13.92], [2.35, 13.89, 13.92], [1.46, 15.66, 14.01], [0.9, 10.51, 14.01], [3.76, 14.47, 15.2], [3.3, 19.62, 15.2], [0.0, 16.33, 15.31], [2.35, 11.17, 15.31], [0.95, 18.19, 15.42], [1.4, 13.03, 15.42], [3.25, 16.99, 16.61], [3.81, 11.84, 16.61], [0.0, 13.62, 16.7], [2.35, 18.77, 16.7], [1.4, 20.49, 16.89], [0.95, 15.34, 16.89], [3.3, 14.31, 17.92], [3.76, 19.47, 17.92], [0.0, 10.88, 18.11], [2.35, 16.03, 18.11], [1.46, 17.81, 18.2], [0.9, 12.66, 18.2], [3.76, 16.62, 19.38], [3.3, 11.46, 19.38], [0.0, 18.48, 19.5], [2.35, 13.32, 19.5], [0.95, 20.34, 19.61], [1.4, 15.18, 19.61], [3.25, 19.14, 20.79], [3.81, 13.98, 20.79], [0.0, 15.76, 20.89], [2.35, 10.61, 20.89], [1.4, 12.33, 21.08], [0.95, 17.48, 21.08], [3.3, 16.46, 22.11], [3.76, 11.31, 22.11], [4.7, 13.02, 22.3], [2.37, 18.19, 22.26], [1.47, 19.95, 22.4], [0.89, 14.81, 22.39], [3.77, 18.76, 23.56], [3.32, 13.63, 23.56], [4.68, 10.27, 23.62], [2.34, 15.44, 23.63], [0.98, 12.21, 23.8], [1.42, 17.3, 23.76], [3.34, 10.99, 24.97], [3.76, 16.13, 24.97], [0.06, 17.9, 25.03], [2.39, 12.73, 25.11], [1.48, 14.49, 25.37], [1.01, 19.63, 25.2], [3.45, 18.62, 26.28], [3.8, 13.48, 26.25], [4.62, 15.15, 26.32], [2.31, 20.32, 26.35], [1.56, 11.79, 26.56], [1.0, 16.94, 26.47], [3.68, 15.7, 27.91], [2.53, 17.46, 27.69], [2.04, 19.6, 28.09], [4.18, 8.03, 41.21], [1.82, 8.03, 39.84], [2.61, 5.74, 38.37], [1.82, 8.04, 36.96], [4.18, 8.04, 35.5], [1.86, 8.05, 34.05], [4.24, 8.04, 32.66], [1.93, 7.98, 31.18], [4.28, 7.97, 29.96], [1.04, 10.32, 41.21], [3.39, 10.32, 39.84], [4.18, 8.04, 38.37], [3.39, 10.33, 36.96], [1.04, 10.33, 35.5], [3.41, 10.34, 34.02], [1.09, 10.34, 32.57], [3.5, 10.33, 31.08], [1.2, 10.19, 29.6], [4.18, 14.91, 41.21], [1.82, 14.91, 39.84], [2.61, 12.62, 38.37], [1.82, 14.91, 36.96], [4.18, 14.91, 35.5], [1.81, 14.89, 34.02], [4.13, 14.89, 32.59], [1.71, 14.9, 31.09], [3.97, 15.05, 29.61], [2.61, 12.62, 41.21], [0.26, 12.61, 39.84], [1.04, 10.33, 38.37], [0.26, 12.62, 36.96], [2.61, 12.62, 35.5], [0.25, 12.62, 34.01], [2.61, 12.62, 32.57], [0.25, 12.62, 31.04], [2.6, 12.62, 29.74], [1.04, 17.2, 41.21], [3.39, 17.2, 39.84], [4.18, 14.91, 38.37], [3.39, 17.2, 36.96], [1.04, 17.2, 35.5], [3.36, 17.2, 34.06], [0.99, 17.2, 32.69], [3.29, 17.26, 31.2], [0.92, 17.25, 30.01], [4.18, 1.16, 41.21], [1.82, 1.16, 39.84], [2.61, 19.49, 38.37], [1.82, 1.16, 36.96], [4.18, 1.16, 35.5], [1.81, 1.17, 34.05], [4.14, 1.21, 32.62], [1.76, 1.29, 31.12], [4.14, 1.23, 29.78], [2.61, 19.49, 41.21], [0.26, 19.49, 39.84], [1.04, 17.2, 38.37], [0.26, 19.5, 36.96], [2.61, 19.49, 35.5], [0.23, 19.51, 34.06], [2.54, 19.54, 32.65], [0.14, 19.58, 31.19], [2.47, 19.65, 29.82], [1.04, 3.45, 41.21], [3.39, 3.45, 39.84], [4.18, 1.16, 38.37], [3.39, 3.45, 36.96], [1.04, 3.45, 35.5], [3.4, 3.46, 34.06], [1.04, 3.47, 32.63], [3.36, 3.46, 31.12], [0.88, 3.59, 29.37], [2.61, 5.74, 41.21], [0.26, 5.74, 39.84], [1.04, 3.45, 38.37], [0.26, 5.75, 36.96], [2.61, 5.75, 35.5], [0.3, 5.75, 34.05], [2.71, 5.74, 32.62], [0.47, 5.68, 31.13], [2.95, 5.54, 29.63]], "largest_force_eV_per_A": 0.062}, "notes_on_the_results": {"warnings": ["MgTa₂O₆'s bare levels, and so the dipole, are those of its partly filled plane, and may be far from a real surface's. So may the line-up, where the crystals hardly bond.", "The Fermi level has reached r²SCAN's own conduction band, whose carriers hold it back, so the barriers are less sure. The edges are read just behind the relaxed atoms."]}, "run_times": ["structure search with the learned potential PET-MAD and D3 (261 atoms): 792 s on 16 vCPUs (AMD EPYC).", "r²SCAN+rVV10 potentials and edges of a bulk crystal in our DFT code (18 atoms): 7 s on 16 vCPUs (AMD EPYC).", "HSE06 band edges of a bulk crystal in our DFT code (18 atoms): 15 s on 16 vCPUs (Intel Xeon).", "r²SCAN+rVV10 relaxation of a slab in our DFT code, 3 runs (81 to 261 atoms): 42 to 1,445 s each on 16 vCPUs (Intel Xeon).", "r²SCAN+rVV10 single point of a slab in our DFT code (261 atoms): 485 s on 60 vCPUs (Intel Xeon).", "r²SCAN+rVV10 single point of a slab in our DFT code, 2 runs (81 to 180 atoms): 47 to 250 s each on 16 vCPUs (AMD EPYC)."]}